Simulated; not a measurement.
{"formula": "Mg9Si5", "space_group": "R-3", "property": "orbital make-up of the electronic states", "method": {"name": "r²SCAN, with Löwdin's projections of the states", "program": "our DFT code", "known_error": "In our tests on 61 crystals, our DFT code and VASP agreed within 0.05 eV on a centre and 1 point on a share nine times in ten, but another choice of orbitals often changes a share by 10 to 60% of itself, and typically moves a centre by 0.1 eV, or by 0.3 for an early metal's d and 0.7 for a metal's p."}, "notes": ["Our DFT code projects the states on free atoms' orbitals, made orthogonal by Löwdin's method, and our own script averages over energy, so counts and shares are approximate.", "A shell's centre is the mean energy of the middle 80% of its filled states, over all its element's atoms, and its marks are the means around their 10% and 90% points. Its count includes its share of the bonds, so a formally empty shell has one too.", "Energies are from the valence-band top, and states are counted down to −17 eV. A shell may have gaps between its marks, so its centre is a mean and needn't be a level. Weight in a distant band can pull a mark far out, and the centre too.", "The shares of the highest filled and the lowest empty state are means over any states that are degenerate with them. Those within 0.3 eV can differ, since a flatter band nearby can outweigh that state."], "caution": "Some of these results are doubtful; see the notes after them.", "values": {"filled_shells": {"Si 3p": {"electrons_per_atom": 4.3, "centre_eV": -2.53, "lower_mark_eV": -5.0, "upper_mark_eV": -0.7}}, "shares_within_0.3_eV_of_the_valence_band_top_percent": {"Si 3p": 86, "the rest": 14}, "shares_within_0.3_eV_of_the_conduction_band_bottom_percent": {"Si 3p": 13, "the rest": 87}, "shares_of_the_highest_filled_state_percent": {"Si 3p": 96, "the rest": 4}, "shares_of_the_lowest_empty_state_percent": {"Si 3p": 6, "the rest": 94}}, "structure": {"cell": {"a": 12.355, "c": 12.43}, "sites": [["Mg", "18f", 0.073, 0.2344, 0.0822], ["Mg", "18f", 0.0764, 0.2272, 0.7514], ["Mg", "18f", 0.0757, 0.2338, 0.416], ["Si", "6c", 0, 0, 0.1478], ["Si", "6c", 0, 0, 0.3492], ["Si", "18f", 0.0011, 0.337, 0.2499]], "relaxed_in": "r²SCAN", "starting_structure": "a guess, made by putting other elements into another crystal's structure, and relaxing or resizing it with learned potentials"}, "ground_state": {"method": "r²SCAN", "program": "our DFT code", "energy_above_hull_meV_per_atom": 69, "magnetic_order": "none"}, "notes_on_the_results": {"notes": ["The rest of the states lies in shells that aren't named, such as most elements' outer s, or in no orbital, as between the atoms. At the conduction-band bottom it is so large that the named shells are a poor description. Most metals' empty p shells aren't projected on, so their neighbours' counts and shares take in part of that weight.", "The remaining notes are on the crystal's structure and ground state.", "In r²SCAN, a gap as narrow as this crystal's is often half the real one, or less."]}, "run_times": {"this_property": ["Our DFT code, r²SCAN single point with density of states (28 atoms, 4×4×4 k-mesh, 7×7×7 k-mesh for the density of states): 46 s on 16 vCPUs (Intel Xeon)."]}}